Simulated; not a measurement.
{"series": "Clusters of 5 atoms on hydroxylated monoclinic HfO₂(-111), with 2.3 terminal OH and 2.3 bridging OH per nm²", "what_changes": "the metal", "about": "These values are gathered from the members' own records, and the series may have further members that aren't given here. A pair of members is compared in the methods that have both. The methods disagree on it if two put it in opposite orders, each by more than any stated margin, and it's otherwise too close to tell if one is within that margin. Signs are counted likewise. A percentage is null where the mean size is within the margin. Agreement between methods doesn't show that they're right.", "quantities": [{"quantity": "heaped less flat, for the whole cluster (positive if flat is lower), in eV", "methods_and_checks": ["Slab DFT in our DFT code, on the lowest flat and heaped clusters that a search with learned potentials and DFT found. Each semilocal method relaxed those, and any hybrid's or VASP's values are single points. A positive binding is a gain. One that breaks or much stretches a bond of the slab counts as reacted, and is used only where no other was found, or where most clusters react. A cluster is heaped if an atom sits on top of others, or stands over 1.2 Å above one and clearly further from the slab, so an upright one counts. Any other is called flat, and can be tilted, puckered or even three-dimensional. Either may be a saddle. This method missed our own marks against measurements. In r²SCAN+rVV10, dimers' binding on metals had a median error of 47% (0.09 eV; always guessing the measured median gives 34%), too strong in 6 of 14, with the right sign in 10 of 11 changes over 0.1 eV. Lone atoms' binding, nearly all on metals, had a median error of 26% (0.53 eV; always guessing the measured median gives 15%), too strong in 21 of 26, with the right sign in 48 of 62 changes over 0.1 eV. Whether the flat cluster of six is the lower gave the observed wetting in 50 of 59 pairs, and wrongly said 'wets' in 9 and 'does not wet' in 0, while guessing that metals alone are wetted gets 50. No nitride, silica or passivated face was among these. The search can miss a form's lowest cluster, and the slab, its mesh or a sheet's cell can be too small. A search of twice the effort from another seed, on 25 random pairs whose surface mostly stays intact, ended over 0.1 eV lower for 8 of 129 structures and as much higher for 1 (by at most 1.2 eV, or 11% of that one's binding against free atoms). It found 6 forms that the first hadn't, and missed 3. With a denser mesh (and a metal one layer thicker) or a wider sheet, the binding per atom of 12 clusters of four against free atoms moved by at most 0.09 eV (2%). Heaped less flat moved by at most 0.11 eV (10% of its mean size), but for one case whose new search missed the lowest heap, by 2.0 eV."], "members": [{"member": "Ag", "r²SCAN+rVV10": 0.25, "PBEsol": 0.17, "rev-vdW-DF2": 0.19}, {"member": "Al", "note": "Its own record lists doubts.", "r²SCAN+rVV10": -1.04, "PBEsol": -0.88, "rev-vdW-DF2": -0.84}, {"member": "Au", "r²SCAN+rVV10": 0.09, "PBEsol": 0.06, "rev-vdW-DF2": 0.06}, {"member": "Bi", "note": "Its flat form's atoms differ in height by 0.9 Å, so that form isn't a level layer.", "r²SCAN+rVV10": -1.41, "PBEsol": -1.54, "rev-vdW-DF2": -1.35}, {"member": "Co", "note": "Its own record lists doubts.", "r²SCAN+rVV10": 0.28, "PBEsol": -0.34, "rev-vdW-DF2": -0.07}, {"member": "Cu", "note": "Its flat form's atoms differ in height by 0.9 Å, so that form isn't a level layer. Its own record lists doubts.", "r²SCAN+rVV10": 0.31, "PBEsol": 0.28, "rev-vdW-DF2": 0.19}, {"member": "Fe", "note": "Its flat form's atoms differ in height by 1.0 Å, so that form isn't a level layer. A reacted structure lies 1.1 eV lower in r²SCAN+rVV10. Its own record lists doubts.", "r²SCAN+rVV10": -0.92, "rev-vdW-DF2": -1.21}, {"member": "In", "note": "Its flat form's atoms differ in height by 1.2 Å, so that form isn't a level layer.", "r²SCAN+rVV10": -0.29, "PBEsol": -0.14, "rev-vdW-DF2": -0.21}, {"member": "Mg", "note": "Its own record lists doubts.", "r²SCAN+rVV10": -0.03, "PBEsol": 0.0, "rev-vdW-DF2": 0.14}, {"member": "Mn", "note": "A reacted structure lies 1.0 eV lower in r²SCAN+rVV10. Its own record lists doubts.", "r²SCAN+rVV10": -0.24, "rev-vdW-DF2": -1.11}, {"member": "Mo", "note": "Its flat form's atoms differ in height by 0.9 Å, so that form isn't a level layer. A reacted structure lies 1.5 eV lower in r²SCAN+rVV10. Its own record lists doubts.", "r²SCAN+rVV10": -1.23, "rev-vdW-DF2": -0.89}, {"member": "Nb", "note": "Its flat form's atoms differ in height by 0.9 Å, so that form isn't a level layer. A reacted structure lies 2.6 eV lower in r²SCAN+rVV10. Its own record lists doubts.", "r²SCAN+rVV10": -1.23, "rev-vdW-DF2": -1.32}, {"member": "Ni", "note": "Its own record lists doubts.", "r²SCAN+rVV10": -0.09, "PBEsol": -0.56, "rev-vdW-DF2": -0.42}, {"member": "Pd", "note": "Its own record lists doubts.", "r²SCAN+rVV10": -0.68}, {"member": "Pt", "note": "Its flat form's atoms differ in height by 1.1 Å, so that form isn't a level layer. Its own record lists doubts.", "r²SCAN+rVV10": -0.07, "rev-vdW-DF2": 0.0}, {"member": "Rh", "note": "Its own record lists doubts.", "r²SCAN+rVV10": -0.53, "rev-vdW-DF2": -0.92}, {"member": "Ru", "note": "Its flat form's atoms differ in height by 0.9 Å, so that form isn't a level layer. A reacted structure lies 0.5 eV lower in r²SCAN+rVV10. Its own record lists doubts.", "r²SCAN+rVV10": -0.89, "PBEsol": -0.82, "rev-vdW-DF2": -0.94}, {"member": "Sb", "r²SCAN+rVV10": -1.58, "rev-vdW-DF2": -1.62}, {"member": "W", "note": "Its flat form's atoms differ in height by 1.0 Å, so that form isn't a level layer. A reacted structure lies 1.6 eV lower in r²SCAN+rVV10. Its own record lists doubts.", "r²SCAN+rVV10": -2.37, "rev-vdW-DF2": -2.48}, {"member": "Zn", "note": "Its flat form's atoms differ in height by 1.2 Å, so that form isn't a level layer.", "r²SCAN+rVV10": -0.56, "PBEsol": -0.71}], "agreement": {"margin": 0.05, "all methods": {"on_each_member's_sign": {"agree": 16, "disagree": 1, "too_close_to_tell": 2}, "on_each_pair's_order": {"agree": 134, "disagree": 14, "too_close_to_tell": 15}}, "rev-vdW-DF2 against r²SCAN+rVV10": {"on_each_member's_sign": {"agree": 15, "disagree": 1, "too_close_to_tell": 2}, "on_each_pair's_order": {"agree": 125, "disagree": 13, "too_close_to_tell": 15}, "mean_difference": -0.101, "mean_absolute_difference_as_percent_of_the_mean_size": 28.4, "mean_absolute_difference_in_changes_between_members_as_percent_of_their_mean_size": 34.3}, "PBEsol against r²SCAN+rVV10": {"on_each_member's_sign": {"agree": 9, "disagree": 1, "too_close_to_tell": 1}, "on_each_pair's_order": {"agree": 49, "disagree": 4, "too_close_to_tell": 2}, "mean_difference": -0.1, "mean_absolute_difference_as_percent_of_the_mean_size": 36.6, "mean_absolute_difference_in_changes_between_members_as_percent_of_their_mean_size": 39.3}}}, {"quantity": "binding per atom, against lone adatoms, in eV", "methods_and_checks": ["Slab DFT in our DFT code, on the lowest flat and heaped clusters that a search with learned potentials and DFT found. Each semilocal method relaxed those, and any hybrid's or VASP's values are single points. A positive binding is a gain. One that breaks or much stretches a bond of the slab counts as reacted, and is used only where no other was found, or where most clusters react. A cluster is heaped if an atom sits on top of others, or stands over 1.2 Å above one and clearly further from the slab, so an upright one counts. Any other is called flat, and can be tilted, puckered or even three-dimensional. Either may be a saddle. This method missed our own marks against measurements. In r²SCAN+rVV10, dimers' binding on metals had a median error of 47% (0.09 eV; always guessing the measured median gives 34%), too strong in 6 of 14, with the right sign in 10 of 11 changes over 0.1 eV. Lone atoms' binding, nearly all on metals, had a median error of 26% (0.53 eV; always guessing the measured median gives 15%), too strong in 21 of 26, with the right sign in 48 of 62 changes over 0.1 eV. Whether the flat cluster of six is the lower gave the observed wetting in 50 of 59 pairs, and wrongly said 'wets' in 9 and 'does not wet' in 0, while guessing that metals alone are wetted gets 50. No nitride, silica or passivated face was among these. The search can miss a form's lowest cluster, and the slab, its mesh or a sheet's cell can be too small. A search of twice the effort from another seed, on 25 random pairs whose surface mostly stays intact, ended over 0.1 eV lower for 8 of 129 structures and as much higher for 1 (by at most 1.2 eV, or 11% of that one's binding against free atoms). It found 6 forms that the first hadn't, and missed 3. With a denser mesh (and a metal one layer thicker) or a wider sheet, the binding per atom of 12 clusters of four against free atoms moved by at most 0.09 eV (2%). Heaped less flat moved by at most 0.11 eV (10% of its mean size), but for one case whose new search missed the lowest heap, by 2.0 eV."], "members": [{"member": "Ag", "r²SCAN+rVV10": 1.08, "PBEsol": 1.19, "rev-vdW-DF2": 1.04}, {"member": "Al", "note": "Its own record lists doubts.", "r²SCAN+rVV10": 0.35, "PBEsol": 0.47, "rev-vdW-DF2": 0.35}, {"member": "Au", "r²SCAN+rVV10": 1.31, "PBEsol": 1.45, "rev-vdW-DF2": 1.27}, {"member": "Bi", "note": "Its flat form's atoms differ in height by 0.9 Å, so that form isn't a level layer.", "r²SCAN+rVV10": 1.41, "PBEsol": 1.66, "rev-vdW-DF2": 1.51}, {"member": "Co", "note": "Its own record lists doubts.", "r²SCAN+rVV10": 0.97, "PBEsol": 0.91, "rev-vdW-DF2": 0.84}, {"member": "Cu", "note": "Its flat form's atoms differ in height by 0.9 Å, so that form isn't a level layer. Its own record lists doubts.", "r²SCAN+rVV10": 1.14, "PBEsol": 1.23, "rev-vdW-DF2": 1.17}, {"member": "Fe", "note": "Its flat form's atoms differ in height by 1.0 Å, so that form isn't a level layer. A reacted structure lies 1.1 eV lower in r²SCAN+rVV10. Its own record lists doubts.", "r²SCAN+rVV10": 0.93, "PBEsol": 1.49, "rev-vdW-DF2": 1.35}, {"member": "In", "note": "Its flat form's atoms differ in height by 1.2 Å, so that form isn't a level layer.", "r²SCAN+rVV10": 0.35, "PBEsol": 0.47, "rev-vdW-DF2": 0.36}, {"member": "Mg", "note": "Its own record lists doubts.", "r²SCAN+rVV10": 0.35, "PBEsol": 0.36, "rev-vdW-DF2": 0.26}, {"member": "Mn", "note": "A reacted structure lies 1.0 eV lower in r²SCAN+rVV10. Its own record lists doubts.", "r²SCAN+rVV10": 0.61, "rev-vdW-DF2": 0.97}, {"member": "Mo", "note": "Its flat form's atoms differ in height by 0.9 Å, so that form isn't a level layer. A reacted structure lies 1.5 eV lower in r²SCAN+rVV10. Its own record lists doubts.", "r²SCAN+rVV10": 2.07, "PBEsol": 2.46, "rev-vdW-DF2": 2.4}, {"member": "Nb", "note": "Its flat form's atoms differ in height by 0.9 Å, so that form isn't a level layer. A reacted structure lies 2.6 eV lower in r²SCAN+rVV10. Its own record lists doubts.", "r²SCAN+rVV10": 1.81, "rev-vdW-DF2": 2.23}, {"member": "Ni", "note": "Its own record lists doubts.", "r²SCAN+rVV10": 0.41, "PBEsol": 0.29, "rev-vdW-DF2": 0.28}, {"member": "Pd", "note": "Its own record lists doubts.", "r²SCAN+rVV10": 0.16, "PBEsol": 0.18, "rev-vdW-DF2": 0.16}, {"member": "Pt", "note": "Its flat form's atoms differ in height by 1.1 Å, so that form isn't a level layer. Its own record lists doubts.", "r²SCAN+rVV10": 0.45, "rev-vdW-DF2": 0.44}, {"member": "Rh", "note": "Its own record lists doubts.", "r²SCAN+rVV10": 0.76, "rev-vdW-DF2": 0.91}, {"member": "Ru", "note": "Its flat form's atoms differ in height by 0.9 Å, so that form isn't a level layer. A reacted structure lies 0.5 eV lower in r²SCAN+rVV10. Its own record lists doubts.", "r²SCAN+rVV10": 1.28, "PBEsol": 1.75, "rev-vdW-DF2": 1.66}, {"member": "Sb", "r²SCAN+rVV10": 1.45, "PBEsol": 1.68, "rev-vdW-DF2": 1.51}, {"member": "W", "note": "Its flat form's atoms differ in height by 1.0 Å, so that form isn't a level layer. A reacted structure lies 1.6 eV lower in r²SCAN+rVV10. Its own record lists doubts.", "r²SCAN+rVV10": 2.77, "rev-vdW-DF2": 3.05}, {"member": "Zn", "note": "Its flat form's atoms differ in height by 1.2 Å, so that form isn't a level layer.", "r²SCAN+rVV10": 0.28, "PBEsol": 0.31, "rev-vdW-DF2": 0.09}], "agreement": {"margin": 0.04, "all methods": {"on_each_member's_sign": {"agree": 20, "disagree": 0}, "on_each_pair's_order": {"agree": 169, "disagree": 12, "too_close_to_tell": 9}}, "rev-vdW-DF2 against r²SCAN+rVV10": {"on_each_member's_sign": {"agree": 20, "disagree": 0}, "on_each_pair's_order": {"agree": 171, "disagree": 11, "too_close_to_tell": 8}, "mean_difference": 0.0955, "mean_absolute_difference_as_percent_of_the_mean_size": 15.9, "mean_absolute_difference_in_changes_between_members_as_percent_of_their_mean_size": 29.7}, "PBEsol against r²SCAN+rVV10": {"on_each_member's_sign": {"agree": 15, "disagree": 0}, "on_each_pair's_order": {"agree": 89, "disagree": 7, "too_close_to_tell": 9}, "mean_difference": 0.157, "mean_absolute_difference_as_percent_of_the_mean_size": 20.1, "mean_absolute_difference_in_changes_between_members_as_percent_of_their_mean_size": 33.8}}}, {"quantity": "energy per atom over the bulk metal, in eV", "methods_and_checks": ["Slab DFT in our DFT code, on the lowest flat and heaped clusters that a search with learned potentials and DFT found. Each semilocal method relaxed those, and any hybrid's or VASP's values are single points. A positive binding is a gain. One that breaks or much stretches a bond of the slab counts as reacted, and is used only where no other was found, or where most clusters react. A cluster is heaped if an atom sits on top of others, or stands over 1.2 Å above one and clearly further from the slab, so an upright one counts. Any other is called flat, and can be tilted, puckered or even three-dimensional. Either may be a saddle. This method missed our own marks against measurements. In r²SCAN+rVV10, dimers' binding on metals had a median error of 47% (0.09 eV; always guessing the measured median gives 34%), too strong in 6 of 14, with the right sign in 10 of 11 changes over 0.1 eV. Lone atoms' binding, nearly all on metals, had a median error of 26% (0.53 eV; always guessing the measured median gives 15%), too strong in 21 of 26, with the right sign in 48 of 62 changes over 0.1 eV. Whether the flat cluster of six is the lower gave the observed wetting in 50 of 59 pairs, and wrongly said 'wets' in 9 and 'does not wet' in 0, while guessing that metals alone are wetted gets 50. No nitride, silica or passivated face was among these. The search can miss a form's lowest cluster, and the slab, its mesh or a sheet's cell can be too small. A search of twice the effort from another seed, on 25 random pairs whose surface mostly stays intact, ended over 0.1 eV lower for 8 of 129 structures and as much higher for 1 (by at most 1.2 eV, or 11% of that one's binding against free atoms). It found 6 forms that the first hadn't, and missed 3. With a denser mesh (and a metal one layer thicker) or a wider sheet, the binding per atom of 12 clusters of four against free atoms moved by at most 0.09 eV (2%). Heaped less flat moved by at most 0.11 eV (10% of its mean size), but for one case whose new search missed the lowest heap, by 2.0 eV."], "members": [{"member": "Ag", "r²SCAN+rVV10": 1.22, "PBEsol": 1.26, "rev-vdW-DF2": 1.11}, {"member": "Al", "note": "Its own record lists doubts.", "r²SCAN+rVV10": 0.95, "PBEsol": 1.04, "rev-vdW-DF2": 0.86}, {"member": "Au", "r²SCAN+rVV10": 1.23, "PBEsol": 1.26, "rev-vdW-DF2": 1.13}, {"member": "Co", "note": "Its own record lists doubts.", "r²SCAN+rVV10": 1.82, "PBEsol": 2.04, "rev-vdW-DF2": 1.92}, {"member": "Cu", "note": "Its flat form's atoms differ in height by 0.9 Å, so that form isn't a level layer. Its own record lists doubts.", "r²SCAN+rVV10": 1.45, "PBEsol": 1.49, "rev-vdW-DF2": 1.32}, {"member": "Fe", "note": "Its flat form's atoms differ in height by 1.0 Å, so that form isn't a level layer. A reacted structure lies 1.1 eV lower in r²SCAN+rVV10. Its own record lists doubts.", "r²SCAN+rVV10": 1.87, "PBEsol": 2.03, "rev-vdW-DF2": 1.87}, {"member": "Mg", "note": "Its own record lists doubts.", "r²SCAN+rVV10": 0.62, "PBEsol": 0.7, "rev-vdW-DF2": 0.54}, {"member": "Mo", "note": "Its flat form's atoms differ in height by 0.9 Å, so that form isn't a level layer. A reacted structure lies 1.5 eV lower in r²SCAN+rVV10. Its own record lists doubts.", "r²SCAN+rVV10": 2.6, "PBEsol": 2.66, "rev-vdW-DF2": 2.55}, {"member": "Nb", "note": "Its flat form's atoms differ in height by 0.9 Å, so that form isn't a level layer. A reacted structure lies 2.6 eV lower in r²SCAN+rVV10. Its own record lists doubts.", "r²SCAN+rVV10": 2.16, "rev-vdW-DF2": 2.13}, {"member": "Ni", "note": "Its own record lists doubts.", "r²SCAN+rVV10": 1.69, "PBEsol": 1.75, "rev-vdW-DF2": 1.61}, {"member": "Pd", "note": "Its own record lists doubts.", "r²SCAN+rVV10": 1.55, "PBEsol": 1.59, "rev-vdW-DF2": 1.49}, {"member": "Pt", "note": "Its flat form's atoms differ in height by 1.1 Å, so that form isn't a level layer. Its own record lists doubts.", "r²SCAN+rVV10": 1.78, "rev-vdW-DF2": 1.71}, {"member": "Rh", "note": "Its own record lists doubts.", "r²SCAN+rVV10": 2.17, "rev-vdW-DF2": 2.15}, {"member": "Ru", "note": "Its flat form's atoms differ in height by 0.9 Å, so that form isn't a level layer. A reacted structure lies 0.5 eV lower in r²SCAN+rVV10. Its own record lists doubts.", "r²SCAN+rVV10": 2.67, "PBEsol": 2.82, "rev-vdW-DF2": 2.66}, {"member": "W", "note": "Its flat form's atoms differ in height by 1.0 Å, so that form isn't a level layer. A reacted structure lies 1.6 eV lower in r²SCAN+rVV10. Its own record lists doubts.", "r²SCAN+rVV10": 3.21, "rev-vdW-DF2": 2.99}, {"member": "Zn", "note": "Its flat form's atoms differ in height by 1.2 Å, so that form isn't a level layer.", "r²SCAN+rVV10": 0.94, "PBEsol": 0.95, "rev-vdW-DF2": 0.73}], "agreement": {"margin": 0.04, "all methods": {"on_each_member's_sign": {"agree": 16, "disagree": 0}, "on_each_pair's_order": {"agree": 115, "disagree": 1, "too_close_to_tell": 4}}, "rev-vdW-DF2 against r²SCAN+rVV10": {"on_each_member's_sign": {"agree": 16, "disagree": 0}, "on_each_pair's_order": {"agree": 115, "disagree": 1, "too_close_to_tell": 4}, "mean_difference": -0.0725, "mean_absolute_difference_as_percent_of_the_mean_size": 4.9, "mean_absolute_difference_in_changes_between_members_as_percent_of_their_mean_size": 10.7}, "PBEsol against r²SCAN+rVV10": {"on_each_member's_sign": {"agree": 12, "disagree": 0}, "on_each_pair's_order": {"agree": 63, "disagree": 0, "too_close_to_tell": 3}, "mean_difference": 0.0817, "mean_absolute_difference_as_percent_of_the_mean_size": 5.3, "mean_absolute_difference_in_changes_between_members_as_percent_of_their_mean_size": 9.5}}}]}